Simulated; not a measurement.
{"material": "Fm-3m CdO(100) on Pmc2₁ InGaN₂(010) [wurtzite (10-10)]", "family": "junctions of semiconductors and insulators", "design": {"substrate": "InGaN2", "film": "CdO", "fit": 1}, "method": "One abrupt interface between two stoichiometric slabs in vacuum, at 0 K, with the film strained to the substrate. Indices are on the axes of each space group's standard setting. Each crystal was relaxed beforehand in r²SCAN+rVV10 in VASP. The learned potential PET-MAD ranked its faces and endings, and with D3 chose the arrangement, and but for magnetic metals and some other magnets set the film's thinning and inner displacements and each slab's far face, which DFT holds as they are. r²SCAN+rVV10 in our DFT code (PAW, 480 eV, dipole correction) relaxed up to 6 Å on each side of the interface, and the same atoms of each slab alone, for up to three pairs of endings. The values are those of the pair with the highest work of separation less the cost of its two cuts, which is the potential's less what the bare slabs gain in DFT. Band edges are those of the unstrained bulk crystals in HSE06, plus any spin–orbit shift from r²SCAN in VASP, lined up by the atoms' potentials in each slab's middle, and followed to the interface along any field there.", "check_against_measurements": {"summary": "The valence offsets were compared with published measurements on 103 pairs, whatever face was measured, and the conduction offsets on 40, many of them derived from measured gaps. They were 0.91 and 0.93 eV off (root mean square). Half of the valence offsets were within 0.38 eV, but 19 missed by over 1 eV, and the worst by 3.9 eV. Sorted afterwards, those with a face that is said to be made neutral by a partly filled plane, or with a warning of a field, did no better than predicting no change, and those with a gap of over 6 eV were about 1.2 eV off. The work and the dipole are unchecked. About a fifth of the library was added after this comparison: most of its magnets, ordered alloys and semimetals, every crystal of over 24 atoms, and those with Pr, Nd or a noble gas.", "properties": {"valence offset": {"bar": "missed, with a mean error in a change of 0.92 eV, against a bar of 0.35 and 1.76 for predicting no change", "least_change_taken_as_resolved": "0.95 eV"}, "conduction offset": {"bar": "missed, with a mean error in a change of 0.70 eV, against a bar of 0.35 and 1.42 for predicting no change", "least_change_taken_as_resolved": "0.95 eV"}}}, "known_limit": "Our DFT code often warns that a k-mesh, which is shifted off Γ, lacks the crystal's symmetry. For 107 bulk crystals with that warning, the HSE06 gaps were within 0.1 eV of VASP's. Its effect on the slabs is untested.", "warnings": ["Under this face, InGaN₂'s ordered cell has planes with unlike shares of In and Ga, where a random alloy's are alike. So its bare levels and the values belong to this ordering and ending, and needn't be the alloy's.", "InGaN₂ is a small ordered cell, which stands for a crystal whose mixed atoms are usually disordered. Its gap and band edges may differ from a random one's by a few tenths of an eV.", "Nothing tests how far the two crystals would react in time, or whether this interface could be grown. Other faces, endings or oxygen contents can give very different values."], "caution": "Some of these results are doubtful; see the notes after them.", "substrate": {"formula": "InGaN2", "space_group": "Pmc2_1", "lattice_lengths_A": [3.341, 5.848, 5.45], "face": "(010)", "cells_in_the_ending": 1, "outer_planes_before_relaxing": "InN, GaN at 1.0 Å, GaN at 2.8 Å", "on_the_relaxed_bare_face": "each element's outermost atom lies at a depth of 0.0 Å for N, 0.2 Å for In and 0.8 Å for Ga", "hse06_gap_eV": 1.59, "r2scan_rvv10_gap_without_spin_orbit_coupling_eV": 0.82, "spin_orbit_coupling_included": true, "bare_ionisation_energy_eV": 5.83, "bare_electron_affinity_eV": 4.23}, "film": {"formula": "CdO", "space_group": "Fm-3m", "lattice_lengths_A": [4.706, 4.706, 4.706], "face": "(100)", "cells_in_the_ending": 1, "outer_planes_before_relaxing": "CdO, CdO at 2.4 Å", "on_the_relaxed_bare_face": "each element's outermost atom lies at a depth of 0.0 Å for O and 0.0 Å for Cd", "note": "The lattice lengths are the unstrained crystal's, and the bare levels the strained film's.", "hse06_gap_eV": 0.88, "r2scan_rvv10_gap_without_spin_orbit_coupling_eV": 0.06, "spin_orbit_coupling_included": true, "bare_ionisation_energy_eV": 5.72, "bare_electron_affinity_eV": 4.84}, "fit": "5 cells of CdO(100) on 3 of InGaN₂(010), with [011] along [100], in 54.6 Å² and 196 atoms; the film is strained by +0.4% and −1.7% in the plane and +0.9% along its normal", "values": {"valence_offset_eV": -0.99, "conduction_offset_eV": -1.7, "work_of_separation_J_per_m2": 1.43, "shortest_distance_across_A": 2.21, "interface_dipole_eV": -1.09, "alignment": "a broken gap (type III), with the lower conduction edge in CdO and the higher valence edge in InGaN₂"}, "standard_errors": {"valence_offset_eV": 0.2, "conduction_offset_eV": 0.2, "interface_dipole_eV": 0.2}, "definitions": {"valence_offset_eV": "The film's valence edge less the substrate's.", "conduction_offset_eV": "The film's conduction edge less the substrate's.", "work_of_separation_J_per_m2": "The energy to part the interface into two relaxed slabs, with the film still strained.", "shortest_distance_across_A": "The shortest distance between an atom of the substrate and one of the film.", "interface_dipole_eV": "How far joining raises the film's levels against the substrate's, from where a common vacuum level puts them.", "standard_errors": "Rough allowances for tied endings, a field in a slab, charge in r²SCAN's bands or a semimetal's gap on the k-mesh. They aren't statistical, and leave out the method's own error."}, "search": ["the learned potential PET-MAD, with D3's dispersion, relaxed 32 placings of 2 pairs of endings, and has a work of separation of 1.39 J/m² for this one", "InGaN₂ ends, before relaxing and in one cell of its face, in InN, GaN at 1.0 Å, GaN at 2.8 Å", "CdO ends, before relaxing and in one cell of its face, in CdO, CdO at 2.4 Å", "InGaN₂'s indices are on its ordered cell's axes, and its (010) is the (10-10) face of its parent wurtzite"], "other_endings": ["in the same DFT with InGaN₂ ending in GaN, InN at 1.0 Å, which ranks 0.08 J/m² behind: valence offset −0.96 eV, conduction offset −1.68 eV, dipole −1.81 eV and work of separation 1.40 J/m², with a bare ionisation energy of 6.57 eV for InGaN₂ and O–Ga nearest across (its joined cell's furthest atom, of O, moved 0.94 Å; less sure, for a field in a slab and charge in r²SCAN's own bands)"], "bonding": "shortest distance across 2.21 Å (Cd–N, the film's atom first); contacts within 1.17 times their covalent radii and 0.7 Å of both atoms' shortest: Cd–N 3.7 per nm² at 2.21–2.44 Å, O–In 5.5 per nm² at 2.22–2.25 Å, Cd–In 1.8 per nm² at 2.90 Å", "structure": {"cell_A": [[3.341, 0.0, 0.0], [0.0, 16.349, 0.0], [0.0, 0.0, 60.48]], "symbols": "In N Ga N N Ga N In In N Ga N N Ga N In In N Ga N N Ga N In In N Ga N N Ga N In In N Ga N N Ga N In In N Ga N N Ga N In In N Ga N N Ga N In In N Ga N N Ga N In In N Ga N N Ga N In In N Ga N N Ga N In In N Ga N N Ga N In In N Ga N N Ga N In Cd O Cd O Cd O Cd O Cd O Cd O Cd O Cd O Cd O Cd O Cd O Cd O Cd O Cd O Cd O Cd O Cd O Cd O Cd O Cd O Cd O Cd O Cd O Cd O Cd O Cd O Cd O Cd O Cd O Cd O Cd O Cd O Cd O Cd O Cd O Cd O Cd O Cd O Cd O Cd O Cd O Cd O Cd O Cd O Cd O Cd O Cd O Cd O Cd O Cd O", "substrate_atoms": 96, "positions_from_the_learned_potential_A": [[3.34, 5.25, 7.95], [0.0, 3.22, 7.73], [1.67, 2.71, 8.57], [1.67, 0.78, 8.77], [1.67, 3.5, 10.42], [1.67, 5.43, 10.59], [0.0, 0.57, 11.44], [0.0, 2.74, 11.49], [0.0, 5.45, 13.53], [0.0, 3.28, 13.59], [1.67, 2.72, 14.5], [1.67, 0.77, 14.6], [1.67, 3.5, 16.28], [1.67, 5.44, 16.38], [0.0, 0.55, 17.28], [0.0, 2.72, 17.35], [0.0, 5.45, 19.37], [0.0, 3.28, 19.44], [1.67, 2.72, 20.35], [1.67, 0.77, 20.45], [1.67, 3.5, 22.13], [1.67, 5.44, 22.22], [0.0, 0.55, 23.13], [0.0, 2.72, 23.2], [3.32, 5.46, 25.22], [0.02, 3.3, 25.26], [1.7, 2.71, 26.14], [1.65, 0.79, 26.26], [1.75, 3.49, 27.9], [1.63, 5.41, 28.04], [3.28, 0.56, 28.98], [0.11, 2.71, 28.96], [3.34, 10.7, 7.95], [0.0, 8.67, 7.73], [1.67, 8.16, 8.57], [1.67, 6.23, 8.77], [1.67, 8.95, 10.42], [1.67, 10.88, 10.59], [0.0, 6.02, 11.44], [0.0, 8.19, 11.49], [0.0, 10.9, 13.53], [0.0, 8.73, 13.59], [1.67, 8.17, 14.5], [1.67, 6.22, 14.6], [1.67, 8.95, 16.28], [1.67, 10.89, 16.38], [0.0, 6.0, 17.28], [0.0, 8.17, 17.35], [0.0, 10.9, 19.37], [0.0, 8.73, 19.44], [1.67, 8.17, 20.35], [1.67, 6.22, 20.45], [1.67, 8.95, 22.13], [1.67, 10.89, 22.22], [0.0, 6.0, 23.13], [0.0, 8.17, 23.2], [3.32, 10.92, 25.25], [0.02, 8.74, 25.29], [1.7, 8.2, 26.2], [1.65, 6.25, 26.27], [1.75, 8.98, 28.01], [1.62, 10.95, 28.18], [3.28, 5.94, 28.88], [0.12, 8.06, 28.98], [3.34, 16.15, 7.95], [0.0, 14.12, 7.73], [1.67, 13.61, 8.57], [1.67, 11.68, 8.77], [1.67, 14.4, 10.42], [1.67, 16.33, 10.59], [0.0, 11.47, 11.44], [0.0, 13.64, 11.49], [0.0, 16.35, 13.53], [0.0, 14.18, 13.59], [1.67, 13.62, 14.5], [1.67, 11.67, 14.6], [1.67, 14.4, 16.28], [1.67, 16.34, 16.38], [0.0, 11.45, 17.28], [0.0, 13.62, 17.35], [0.0, 16.35, 19.37], [0.0, 14.18, 19.44], [1.67, 13.62, 20.35], [1.67, 11.67, 20.45], [1.67, 14.4, 22.13], [1.67, 16.34, 22.22], [0.0, 11.45, 23.13], [0.0, 13.62, 23.2], [3.33, 16.34, 25.23], [0.02, 14.17, 25.26], [1.7, 13.62, 26.17], [1.64, 11.68, 26.32], [1.76, 14.48, 27.9], [1.63, 0.07, 28.1], [3.26, 11.54, 29.0], [0.12, 13.66, 28.92], [0.92, 4.03, 52.75], [2.58, 5.67, 52.75], [2.59, 5.67, 50.41], [0.92, 4.03, 50.4], [0.92, 4.03, 48.06], [2.59, 5.67, 48.06], [2.59, 5.67, 45.68], [0.92, 4.03, 45.68], [0.92, 4.03, 43.31], [2.59, 5.67, 43.31], [2.59, 5.67, 40.93], [0.92, 4.03, 40.93], [0.92, 4.03, 38.56], [2.59, 5.67, 38.56], [2.59, 5.67, 36.19], [0.92, 4.03, 36.19], [0.92, 4.07, 33.82], [2.63, 5.66, 33.33], [3.11, 5.63, 31.09], [0.7, 3.59, 30.91], [0.92, 0.76, 52.75], [2.58, 2.4, 52.75], [2.59, 2.4, 50.41], [0.92, 0.76, 50.4], [0.92, 0.76, 48.06], [2.59, 2.4, 48.06], [2.59, 2.4, 45.68], [0.92, 0.76, 45.68], [0.92, 0.76, 43.31], [2.59, 2.4, 43.31], [2.59, 2.4, 40.93], [0.92, 0.76, 40.93], [0.92, 0.76, 38.56], [2.59, 2.4, 38.56], [2.59, 2.4, 36.19], [0.92, 0.76, 36.19], [0.89, 0.69, 33.94], [2.58, 2.54, 33.89], [2.46, 2.26, 31.66], [0.94, 0.72, 31.78], [0.92, 13.84, 52.75], [2.58, 15.48, 52.75], [2.59, 15.48, 50.41], [0.92, 13.84, 50.4], [0.92, 13.84, 48.06], [2.59, 15.48, 48.06], [2.59, 15.48, 45.68], [0.92, 13.84, 45.68], [0.92, 13.84, 43.31], [2.59, 15.48, 43.31], [2.59, 15.48, 40.93], [0.92, 13.84, 40.93], [0.92, 13.84, 38.56], [2.59, 15.48, 38.56], [2.59, 15.48, 36.19], [0.92, 13.84, 36.19], [0.91, 13.86, 33.78], [2.57, 15.41, 33.82], [2.57, 15.64, 31.24], [0.69, 13.94, 31.0], [0.92, 10.57, 52.75], [2.58, 12.21, 52.75], [2.59, 12.21, 50.41], [0.92, 10.57, 50.4], [0.92, 10.57, 48.06], [2.59, 12.21, 48.06], [2.59, 12.21, 45.68], [0.92, 10.57, 45.68], [0.92, 10.57, 43.31], [2.59, 12.21, 43.31], [2.59, 12.21, 40.93], [0.92, 10.57, 40.93], [0.92, 10.57, 38.56], [2.59, 12.21, 38.56], [2.59, 12.21, 36.19], [0.92, 10.57, 36.19], [0.92, 10.64, 33.93], [2.59, 12.28, 33.77], [2.63, 12.1, 31.32], [0.98, 10.63, 31.73], [0.92, 7.3, 52.75], [2.58, 8.94, 52.75], [2.59, 8.94, 50.41], [0.92, 7.3, 50.4], [0.92, 7.3, 48.06], [2.59, 8.94, 48.06], [2.59, 8.94, 45.68], [0.92, 7.3, 45.68], [0.92, 7.3, 43.31], [2.59, 8.94, 43.31], [2.59, 8.94, 40.93], [0.92, 7.3, 40.93], [0.92, 7.3, 38.56], [2.59, 8.94, 38.56], [2.59, 8.94, 36.19], [0.92, 7.3, 36.19], [0.93, 7.28, 33.77], [2.6, 8.83, 33.88], [2.54, 9.11, 31.62], [0.82, 7.7, 31.05]], "relaxed_positions_A": [[3.34, 5.25, 7.95], [0.0, 3.22, 7.73], [1.67, 2.71, 8.57], [1.67, 0.78, 8.77], [1.67, 3.5, 10.42], [1.67, 5.43, 10.59], [0.0, 0.57, 11.44], [0.0, 2.74, 11.49], [0.0, 5.45, 13.53], [0.0, 3.28, 13.59], [1.67, 2.72, 14.5], [1.67, 0.77, 14.6], [1.67, 3.5, 16.28], [1.67, 5.44, 16.38], [0.0, 0.55, 17.28], [0.0, 2.72, 17.35], [0.0, 5.45, 19.37], [0.0, 3.28, 19.44], [1.67, 2.72, 20.35], [1.67, 0.77, 20.45], [1.67, 3.5, 22.13], [1.67, 5.44, 22.22], [0.0, 0.55, 23.13], [0.0, 2.72, 23.2], [3.32, 5.46, 25.22], [0.02, 3.3, 25.27], [1.7, 2.71, 26.15], [1.65, 0.78, 26.27], [1.76, 3.47, 27.92], [1.63, 5.39, 28.04], [3.27, 0.55, 29.01], [0.11, 2.7, 28.98], [3.34, 10.7, 7.95], [0.0, 8.67, 7.73], [1.67, 8.16, 8.57], [1.67, 6.23, 8.77], [1.67, 8.95, 10.42], [1.67, 10.88, 10.59], [0.0, 6.02, 11.44], [0.0, 8.19, 11.49], [0.0, 10.9, 13.53], [0.0, 8.73, 13.59], [1.67, 8.17, 14.5], [1.67, 6.22, 14.6], [1.67, 8.95, 16.28], [1.67, 10.89, 16.38], [0.0, 6.0, 17.28], [0.0, 8.17, 17.35], [0.0, 10.9, 19.37], [0.0, 8.73, 19.44], [1.67, 8.17, 20.35], [1.67, 6.22, 20.45], [1.67, 8.95, 22.13], [1.67, 10.89, 22.22], [0.0, 6.0, 23.13], [0.0, 8.17, 23.2], [3.33, 10.92, 25.25], [0.03, 8.74, 25.3], [1.7, 8.19, 26.21], [1.65, 6.24, 26.28], [1.76, 8.96, 28.03], [1.62, 10.93, 28.18], [3.27, 5.93, 28.9], [0.13, 8.03, 28.98], [3.34, 16.15, 7.95], [0.0, 14.12, 7.73], [1.67, 13.61, 8.57], [1.67, 11.68, 8.77], [1.67, 14.4, 10.42], [1.67, 16.33, 10.59], [0.0, 11.47, 11.44], [0.0, 13.64, 11.49], [0.0, 16.35, 13.53], [0.0, 14.18, 13.59], [1.67, 13.62, 14.5], [1.67, 11.67, 14.6], [1.67, 14.4, 16.28], [1.67, 16.34, 16.38], [0.0, 11.45, 17.28], [0.0, 13.62, 17.35], [0.0, 16.35, 19.37], [0.0, 14.18, 19.44], [1.67, 13.62, 20.35], [1.67, 11.67, 20.45], [1.67, 14.4, 22.13], [1.67, 16.34, 22.22], [0.0, 11.45, 23.13], [0.0, 13.62, 23.2], [3.32, 16.34, 25.22], [0.03, 14.17, 25.28], [1.71, 13.61, 26.17], [1.65, 11.67, 26.33], [1.78, 14.47, 27.92], [1.62, 0.06, 28.09], [3.26, 11.53, 29.02], [0.14, 13.64, 28.91], [0.9, 4.04, 52.73], [2.57, 5.67, 52.73], [2.57, 5.67, 50.39], [0.9, 4.04, 50.38], [0.9, 4.04, 48.04], [2.57, 5.67, 48.04], [2.57, 5.67, 45.66], [0.9, 4.04, 45.66], [0.9, 4.04, 43.29], [2.57, 5.67, 43.29], [2.57, 5.67, 40.91], [0.9, 4.04, 40.91], [0.9, 4.04, 38.54], [2.57, 5.67, 38.54], [2.57, 5.67, 36.16], [0.9, 4.04, 36.16], [0.9, 4.07, 33.78], [2.59, 5.66, 33.35], [3.03, 5.63, 31.08], [0.69, 3.6, 30.95], [0.9, 0.77, 52.73], [2.57, 2.4, 52.73], [2.57, 2.4, 50.39], [0.9, 0.77, 50.38], [0.9, 0.77, 48.04], [2.57, 2.4, 48.04], [2.57, 2.4, 45.66], [0.9, 0.77, 45.66], [0.9, 0.77, 43.29], [2.57, 2.4, 43.29], [2.57, 2.4, 40.91], [0.9, 0.77, 40.91], [0.9, 0.77, 38.54], [2.57, 2.4, 38.54], [2.57, 2.4, 36.16], [0.9, 0.77, 36.16], [0.89, 0.67, 33.92], [2.57, 2.54, 33.9], [2.45, 2.26, 31.66], [0.94, 0.71, 31.77], [0.9, 13.84, 52.73], [2.57, 15.48, 52.73], [2.57, 15.48, 50.39], [0.9, 13.85, 50.38], [0.9, 13.85, 48.04], [2.57, 15.48, 48.04], [2.57, 15.48, 45.66], [0.9, 13.85, 45.66], [0.9, 13.85, 43.29], [2.57, 15.48, 43.29], [2.57, 15.48, 40.91], [0.9, 13.85, 40.91], [0.9, 13.85, 38.54], [2.57, 15.48, 38.54], [2.57, 15.48, 36.16], [0.9, 13.85, 36.16], [0.9, 13.87, 33.69], [2.57, 15.41, 33.84], [2.6, 15.67, 31.12], [0.76, 13.93, 31.02], [0.9, 10.57, 52.73], [2.57, 12.21, 52.73], [2.57, 12.21, 50.39], [0.9, 10.58, 50.38], [0.9, 10.58, 48.04], [2.57, 12.21, 48.04], [2.57, 12.21, 45.66], [0.9, 10.58, 45.66], [0.9, 10.58, 43.29], [2.57, 12.21, 43.29], [2.57, 12.21, 40.91], [0.9, 10.58, 40.91], [0.9, 10.58, 38.54], [2.57, 12.21, 38.54], [2.57, 12.21, 36.16], [0.9, 10.58, 36.16], [0.9, 10.65, 33.91], [2.57, 12.29, 33.77], [2.59, 12.11, 31.29], [0.94, 10.62, 31.74], [0.9, 7.3, 52.73], [2.57, 8.94, 52.73], [2.57, 8.94, 50.39], [0.9, 7.31, 50.38], [0.9, 7.31, 48.04], [2.57, 8.94, 48.04], [2.57, 8.94, 45.66], [0.9, 7.31, 45.66], [0.9, 7.31, 43.29], [2.57, 8.94, 43.29], [2.57, 8.94, 40.91], [0.9, 7.31, 40.91], [0.9, 7.31, 38.54], [2.57, 8.94, 38.54], [2.57, 8.94, 36.16], [0.9, 7.31, 36.16], [0.92, 7.29, 33.71], [2.58, 8.83, 33.88], [2.52, 9.12, 31.6], [0.81, 7.68, 31.1]], "largest_force_eV_per_A": 0.016}, "notes_on_the_results": {"warnings": ["r²SCAN all but closes CdO's gap, so its edges are less sure.", "In r²SCAN's narrower gaps the two crystals' bands overlap, so charge that passes between them may make the offsets too small."]}, "run_times": ["structure search with the learned potential PET-MAD and D3 (196 atoms): 320 s on 16 vCPUs (AMD EPYC).", "r²SCAN+rVV10 potentials and edges of a bulk crystal in our DFT code, 2 runs (2 to 8 atoms): 4 to 6 s each on 16 vCPUs (AMD EPYC).", "HSE06 band edges of a bulk crystal in our DFT code, 2 runs (2 to 8 atoms): 5 to 22 s each on 16 vCPUs (AMD EPYC).", "r²SCAN+rVV10 relaxation of a slab in our DFT code, 5 runs (96 to 196 atoms): 89 to 1,895 s each on 16 vCPUs (AMD EPYC, Intel Xeon).", "r²SCAN+rVV10 single point of a slab in our DFT code, 5 runs (96 to 196 atoms): 30 to 1,255 s each on 16 vCPUs (AMD EPYC, Intel Xeon)."]}